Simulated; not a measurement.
{"formula": "FrRbSe2", "space_group": "P-62m", "property": "relaxed structure and formation energy", "method": {"name": "r²SCAN+rVV10", "program": "dft", "known_error": "On compounds with a large volume per atom in our tests, it missed measured formation enthalpies by 0.06 eV per atom and volumes by 1.7% on average."}, "notes": ["A learned potential took the relaxation's first steps, and DFT finished it. No distortion of lower symmetry was looked for, except any that an order of spins or orbitals brings, so the crystal may be unstable against one.", "The values with spin–orbit coupling rest on a further run, with no atom moved. All the others leave it out.", "The hull is built from a list of measured and predicted phases of these elements, in the same method. Most of those were relaxed by a learned potential and then loosely by DFT, which in a few left the potential's cell as it was.", "A label such as Se1 counts that element's sites, in the structure's order.", "The formation energy is relative to bcc Fr (a calculated form, as the solid has never been made), bcc Rb and trigonal Se.", "Our list of phases has no other structure of this formula, so none was compared.", "Nearly all the compounds of Fr from which the hull is built are copies of like elements' compounds, so a missing competing phase is likelier than usual.", "Francium has no stable isotope, so this crystal is radioactive.", "The gap in r²SCAN+rVV10 is typically 20 to 30% too narrow, by our tests.", "With spin–orbit coupling a gap in r²SCAN+rVV10 is usually too narrow, so it needn't be nearer the real one than the gap without."], "values": {"formation_energy_eV_per_atom": -1.082, "energy_above_hull_meV_per_atom": 26, "band_gap_eV": 1.24, "gap_is_direct": true, "least_direct_gap_eV": 1.24, "density_g_per_cm3": 4.55, "volume_Å3_per_atom": 42.56, "magnetic_order": "none", "formation_energy_with_spin_orbit_eV_per_atom": -1.084, "band_gap_with_spin_orbit_eV": 1.13, "least_direct_gap_with_spin_orbit_eV": 1.2, "dimensions_of_bonding": 3, "is_polar": false, "nearest_neighbours_Å": {"Se–Se": 2.4, "Rb–Se": 3.49, "Fr–Se": 3.64}, "neighbours": {"Fr": "6 Se (2 at 3.64 and 4 at 3.68 Å)", "Rb": "6 Se (4 at 3.49 and 2 at 3.60 Å)", "Se1": "1 Se at 2.42 Å, 3 Rb at 3.60 Å and 3 Fr at 3.64 Å", "Se2": "1 Se at 2.40 Å, 3 Rb at 3.49 Å and 3 Fr at 3.68 Å"}, "lowest_mixture_of_other_formulas": [{"formula": "Fr2Se2", "space_group": "Pbam", "share_of_atoms": 0.5, "formation_energy_eV_per_atom": -1.098, "structure_is_by_analogy": true}, {"formula": "Rb2Se2", "space_group": "Pbam", "share_of_atoms": 0.5, "formation_energy_eV_per_atom": -1.117, "structure_is_by_analogy": true}], "energy_above_that_mixture_meV_per_atom": 26}, "structure": {"cell": {"a": 9.464, "c": 6.585}, "sites": [["Fr", "3f", 0.3626, 0, 0], ["Rb", "3g", 0.6904, 0, 0.5], ["Se", "2e", 0, 0, 0.1834], ["Se", "4h", "1/3", "2/3", 0.318]], "relaxed_in": "r²SCAN+rVV10", "before_relaxation": {"source": "a guess, made by putting other elements into another crystal's structure, with its cell estimated from like compounds, by learned potentials and a fit to DFT's volumes", "space_group": "P-62m", "cell": {"a": 9.67, "c": 6.632}, "sites": [["Fr", "3f", 0.3568, 0, 0], ["Rb", "3g", 0.6863, 0, 0.5], ["Se", "2e", 0, 0, 0.1849], ["Se", "4h", "1/3", "2/3", 0.3154]]}}, "notes_on_the_results": {"notes": ["The relaxed crystal is itself among the listed phases, one built by analogy with a form of CsRbSe₂.", "No moments survive from a start with parallel spins.", "The band gap is direct, at A."]}, "run_times": {"relaxation_and_ground_state": ["The learned potential PET-MAD, first guess at the structure, which DFT may not use (12 atoms): 12 s on 4 vCPUs (AMD EPYC).", "r²SCAN+rVV10 single point, 2 runs (12 atoms): 43 s (3×3×3 k-mesh) and 3.1 min (36 k-points, spin-polarised) on 4 vCPUs (Intel Xeon).", "r²SCAN+rVV10 relaxation, 2 runs (12 atoms): 50 s (96 k-points, 2 steps) and 2.1 min (36 k-points, 7 steps) on 16 vCPUs (Intel Xeon).", "r²SCAN+rVV10 single point with band energies (12 atoms, 36 k-points, bands at 44 k-points): 44 s on 16 vCPUs (Intel Xeon).", "r²SCAN+rVV10 single point with band energies, 2 runs (12 atoms, 36 k-points): 85 s (bands at 10 k-points) and 94 s (bands at 14 k-points) on 4 vCPUs (Intel Xeon).", "r²SCAN+rVV10+SOC single point with band energies, 2 runs (12 atoms, 3×3×3 k-mesh): 1.9 min (bands at 9 k-points) and 10 min (with a search for the band edges over many further k-points) on 16 vCPUs (Intel Xeon).", "Together these used 4.7 vCPU-hours."]}}